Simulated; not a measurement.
{"material": "F-43m BP(110) on F-43m YNiBi(110)", "family": "junctions of semiconductors and insulators", "design": {"substrate": "YNiBi", "film": "BP", "fit": 1}, "method": "One abrupt interface between two stoichiometric slabs in vacuum, at 0 K, with the film strained to the substrate. Indices are on the axes of each space group's standard setting. Each crystal was relaxed beforehand in r²SCAN+rVV10 in VASP. The learned potential PET-MAD ranked its faces and endings, and with D3 chose the arrangement, and but for magnetic metals and some other magnets set the film's thinning and inner displacements and each slab's far face, which DFT holds as they are. r²SCAN+rVV10 in our DFT code (PAW, 480 eV, dipole correction) relaxed up to 6 Å on each side of the interface, and the same atoms of each slab alone, for up to three pairs of endings. The values are those of the pair with the highest work of separation less the cost of its two cuts, which is the potential's less what the bare slabs gain in DFT. Band edges are those of the unstrained bulk crystals in HSE06, plus any spin–orbit shift from r²SCAN in VASP, lined up by the atoms' potentials in each slab's middle, and followed to the interface along any field there.", "check_against_measurements": {"summary": "The valence offsets were compared with published measurements on 103 pairs, whatever face was measured, and the conduction offsets on 40, many of them derived from measured gaps. They were 0.91 and 0.93 eV off (root mean square). Half of the valence offsets were within 0.38 eV, but 19 missed by over 1 eV, and the worst by 3.9 eV. Sorted afterwards, those with a face that is said to be made neutral by a partly filled plane, or with a warning of a field, did no better than predicting no change, and those with a gap of over 6 eV were about 1.2 eV off. The work and the dipole are unchecked. About a fifth of the library was added after this comparison: most of its magnets, ordered alloys and semimetals, every crystal of over 24 atoms, and those with Pr, Nd or a noble gas.", "properties": {"valence offset": {"bar": "missed, with a mean error in a change of 0.92 eV, against a bar of 0.35 and 1.76 for predicting no change", "least_change_taken_as_resolved": "0.95 eV"}, "conduction offset": {"bar": "missed, with a mean error in a change of 0.70 eV, against a bar of 0.35 and 1.42 for predicting no change", "least_change_taken_as_resolved": "0.95 eV"}}}, "known_limit": "Our DFT code often warns that a k-mesh, which is shifted off Γ, lacks the crystal's symmetry. For 107 bulk crystals with that warning, the HSE06 gaps were within 0.1 eV of VASP's. Its effect on the slabs is untested.", "warnings": ["Spin–orbit coupling may close or invert YNiBi's gap, which these edges don't allow for, so they may be out by a few tenths of an eV.", "Nothing tests how far the two crystals would react in time, or whether this interface could be grown. Other faces, endings or oxygen contents can give very different values."], "substrate": {"formula": "YNiBi", "space_group": "F-43m", "lattice_lengths_A": [6.427, 6.427, 6.427], "face": "(110)", "cells_in_the_ending": 1, "outer_planes_before_relaxing": "YNiBi, YNiBi at 2.3 Å", "on_the_relaxed_bare_face": "each element's outermost atom lies at a depth of 0.0 Å for Bi, 0.2 Å for Y and 0.4 Å for Ni", "hse06_gap_eV": 0.22, "r2scan_rvv10_gap_without_spin_orbit_coupling_eV": 0.3, "spin_orbit_coupling_included": true, "bare_ionisation_energy_eV": 3.68, "bare_electron_affinity_eV": 3.46}, "film": {"formula": "BP", "space_group": "F-43m", "lattice_lengths_A": [4.527, 4.527, 4.527], "face": "(110)", "cells_in_the_ending": 1, "outer_planes_before_relaxing": "BP, BP at 1.6 Å", "on_the_relaxed_bare_face": "each element's outermost atom lies at a depth of 0.0 Å for P and 0.5 Å for B", "note": "The lattice lengths are the unstrained crystal's, and the bare levels the strained film's.", "hse06_gap_eV": 1.95, "r2scan_rvv10_gap_without_spin_orbit_coupling_eV": 1.38, "spin_orbit_coupling_included": false, "bare_ionisation_energy_eV": 6.12, "bare_electron_affinity_eV": 4.17}, "fit": "2 cells of BP(110) on 1 of YNiBi(110), with [001] along [1-10], in 29.2 Å² and 86 atoms; the film is strained by +0.4% and +0.4% in the plane and +0.0% along its normal", "values": {"valence_offset_eV": -0.72, "conduction_offset_eV": 1.01, "work_of_separation_J_per_m2": 2.06, "shortest_distance_across_A": 2.15, "interface_dipole_eV": 1.72, "alignment": "straddling (type I), with the lower conduction edge in YNiBi and the higher valence edge in YNiBi"}, "standard_errors": {}, "definitions": {"valence_offset_eV": "The film's valence edge less the substrate's.", "conduction_offset_eV": "The film's conduction edge less the substrate's.", "work_of_separation_J_per_m2": "The energy to part the interface into two relaxed slabs, with the film still strained.", "shortest_distance_across_A": "The shortest distance between an atom of the substrate and one of the film.", "interface_dipole_eV": "How far joining raises the film's levels against the substrate's, from where a common vacuum level puts them."}, "search": ["the learned potential PET-MAD, with D3's dispersion, relaxed 32 placings, and has a work of separation of 2.02 J/m² for this one", "YNiBi ends, before relaxing and in one cell of its face, in YNiBi, YNiBi at 2.3 Å", "BP ends, before relaxing and in one cell of its face, in BP, BP at 1.6 Å"], "other_endings": [], "bonding": "shortest distance across 2.15 Å (P–Ni, the film's atom first); contacts within 1.17 times their covalent radii and 0.7 Å of both atoms' shortest: P–Ni 3.4 per nm² at 2.15 Å, B–Ni 3.4 per nm² at 2.30 Å, B–Y 3.4 per nm² at 2.60 Å, B–Bi 3.4 per nm² at 2.61 Å, P–Y 6.8 per nm² at 2.81–3.27 Å", "structure": {"cell_A": [[4.545, 0.0, 0.0], [0.0, 6.427, 0.0], [0.0, 0.0, 57.6]], "symbols": "Y Ni Bi Y Ni Bi Y Ni Bi Y Ni Bi Y Ni Bi Y Ni Bi Y Ni Bi Y Ni Bi Y Ni Bi Y Ni Bi B P B P B P B P B P B P B P B P B P B P B P B P B P B P B P B P B P B P B P B P B P B P B P B P B P B P B P B P", "substrate_atoms": 30, "positions_from_the_learned_potential_A": [[2.27, 3.21, 7.22], [4.54, 1.53, 7.37], [2.27, 0.04, 7.05], [4.54, 6.43, 9.44], [2.27, 4.82, 9.43], [4.54, 3.23, 9.46], [2.27, 3.21, 11.73], [0.0, 1.61, 11.73], [2.27, 0.0, 11.73], [0.0, 0.0, 14.01], [2.27, 4.82, 14.01], [0.0, 3.21, 14.01], [2.27, 3.21, 16.28], [0.0, 1.61, 16.28], [2.27, 0.0, 16.28], [0.0, 0.0, 18.55], [2.27, 4.82, 18.55], [0.0, 3.21, 18.55], [2.27, 3.21, 20.82], [0.0, 1.61, 20.82], [2.27, 0.0, 20.82], [0.01, 6.42, 23.1], [2.27, 4.83, 23.09], [4.54, 3.21, 23.08], [2.26, 3.24, 25.33], [4.54, 1.61, 25.35], [2.29, 0.01, 25.41], [0.09, 0.18, 27.74], [2.33, 4.85, 27.77], [4.54, 3.3, 27.57], [0.78, 4.06, 50.08], [4.39, 2.45, 50.55], [3.29, 2.45, 48.84], [2.19, 4.06, 48.82], [1.01, 4.06, 47.21], [4.43, 2.45, 47.22], [3.29, 2.45, 45.62], [2.16, 4.06, 45.62], [1.02, 4.06, 44.02], [4.43, 2.45, 44.02], [3.29, 2.45, 42.42], [2.16, 4.06, 42.42], [1.02, 4.06, 40.82], [4.43, 2.45, 40.82], [3.29, 2.45, 39.22], [2.16, 4.06, 39.22], [1.02, 4.06, 37.62], [4.43, 2.45, 37.62], [3.29, 2.45, 36.02], [2.16, 4.06, 36.02], [1.02, 4.06, 34.42], [4.43, 2.45, 34.42], [3.28, 2.45, 32.83], [2.15, 4.06, 32.83], [0.97, 4.05, 31.25], [4.44, 2.43, 31.25], [3.28, 2.46, 29.71], [2.21, 4.06, 29.77], [0.78, 0.84, 50.08], [4.39, 5.66, 50.55], [3.29, 5.66, 48.84], [2.19, 0.84, 48.82], [1.01, 0.84, 47.21], [4.43, 5.66, 47.22], [3.29, 5.66, 45.62], [2.16, 0.84, 45.62], [1.02, 0.84, 44.02], [4.43, 5.66, 44.02], [3.29, 5.66, 42.42], [2.16, 0.84, 42.42], [1.02, 0.84, 40.82], [4.43, 5.66, 40.82], [3.29, 5.66, 39.22], [2.16, 0.84, 39.22], [1.02, 0.84, 37.62], [4.43, 5.66, 37.62], [3.29, 5.66, 36.02], [2.16, 0.84, 36.02], [1.02, 0.84, 34.42], [4.43, 5.66, 34.41], [3.3, 5.67, 32.81], [2.16, 0.84, 32.83], [1.03, 0.85, 31.24], [4.45, 5.68, 31.18], [3.18, 5.67, 29.73], [2.15, 0.87, 29.56]], "relaxed_positions_A": [[2.27, 3.21, 7.22], [4.54, 1.53, 7.37], [2.27, 0.04, 7.05], [4.54, 6.43, 9.44], [2.27, 4.82, 9.43], [4.54, 3.23, 9.46], [2.27, 3.21, 11.73], [0.0, 1.61, 11.73], [2.27, 0.0, 11.73], [0.0, 0.0, 14.01], [2.27, 4.82, 14.01], [0.0, 3.21, 14.01], [2.27, 3.21, 16.28], [0.0, 1.61, 16.28], [2.27, 0.0, 16.28], [0.0, 0.0, 18.55], [2.27, 4.82, 18.55], [0.0, 3.21, 18.55], [2.27, 3.21, 20.82], [0.0, 1.61, 20.82], [2.27, 0.0, 20.82], [0.01, 6.41, 23.11], [2.28, 4.81, 23.1], [4.55, 3.2, 23.08], [2.28, 3.17, 25.32], [4.56, 1.57, 25.37], [2.31, -0.04, 25.41], [0.15, 0.12, 27.76], [2.31, 4.79, 27.72], [4.53, 3.26, 27.55], [0.75, 4.1, 50.09], [4.36, 2.49, 50.56], [3.26, 2.49, 48.85], [2.16, 4.1, 48.83], [0.99, 4.1, 47.22], [4.4, 2.49, 47.23], [3.26, 2.49, 45.63], [2.13, 4.1, 45.63], [0.99, 4.1, 44.03], [4.4, 2.49, 44.03], [3.26, 2.49, 42.43], [2.13, 4.1, 42.43], [0.99, 4.1, 40.83], [4.4, 2.49, 40.83], [3.26, 2.49, 39.22], [2.13, 4.1, 39.22], [0.99, 4.1, 37.62], [4.4, 2.49, 37.62], [3.26, 2.49, 36.02], [2.13, 4.1, 36.02], [0.99, 4.11, 34.42], [4.4, 2.49, 34.42], [3.25, 2.49, 32.84], [2.13, 4.11, 32.82], [0.94, 4.09, 31.24], [4.4, 2.48, 31.25], [3.27, 2.5, 29.7], [2.18, 4.09, 29.76], [0.75, 0.89, 50.09], [4.36, 5.71, 50.56], [3.26, 5.71, 48.85], [2.16, 0.89, 48.83], [0.99, 0.89, 47.22], [4.4, 5.71, 47.23], [3.26, 5.71, 45.63], [2.13, 0.89, 45.63], [0.99, 0.89, 44.03], [4.4, 5.71, 44.03], [3.26, 5.71, 42.43], [2.13, 0.89, 42.43], [0.99, 0.89, 40.83], [4.4, 5.71, 40.83], [3.26, 5.71, 39.22], [2.13, 0.89, 39.22], [0.99, 0.89, 37.62], [4.4, 5.71, 37.62], [3.26, 5.71, 36.02], [2.13, 0.89, 36.02], [0.99, 0.88, 34.43], [4.4, 5.71, 34.41], [3.27, 5.71, 32.8], [2.12, 0.88, 32.83], [1.0, 0.91, 31.24], [4.41, 5.71, 31.16], [3.13, 5.71, 29.66], [2.11, 0.92, 29.6]], "largest_force_eV_per_A": 0.04}, "run_times": ["structure search with the learned potential PET-MAD and D3 (86 atoms): 270 s on 16 vCPUs (AMD EPYC).", "r²SCAN+rVV10 potentials and edges of a bulk crystal in our DFT code, 2 runs (2 to 3 atoms): 6 to 10 s each on 16 vCPUs (AMD EPYC, Intel Xeon).", "HSE06 band edges of a bulk crystal in our DFT code, 2 runs (2 to 3 atoms): 7 to 12 s each on 16 vCPUs (AMD EPYC, Intel Xeon).", "r²SCAN+rVV10 relaxation of a slab in our DFT code, 3 runs (30 to 86 atoms): 54 to 264 s each on 16 vCPUs (Intel Xeon).", "r²SCAN+rVV10 single point of a slab in our DFT code, 3 runs (30 to 86 atoms): 24 to 143 s each on 16 vCPUs (Intel Xeon)."]}